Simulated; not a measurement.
{"series": "Adsorption of SiHx on a free monolayer of MoS₂", "what_changes": "the number of H", "about": "These values are gathered from the members' own records, and the series may have further members that aren't given here. A pair of members is compared in the methods that have both. The methods disagree on it if two put it in opposite orders, each by more than any stated margin, and it's otherwise too close to tell if one is within that margin. Signs are counted likewise. A percentage is null where the mean size is within the margin. Agreement between methods doesn't show that they're right.", "quantities": [{"quantity": "adsorption energy, in eV", "methods_and_checks": ["Plane-wave PAW DFT, with one adsorbate in a periodic slab's cell. A learned potential proposed the poses, r²SCAN+rVV10 relaxed the best, and the other functionals took its lowest structure, which they relaxed again on metals and left as it was elsewhere, so another form may be lower in them. Each value is for the lowest structure found in which the adsorbate stays whole, counted from the clean slab and the free adsorbate, and is negative for binding. A member that reacted in every start, or in effect in its lowest structure, is missing. Reactions weren't searched for and no barrier was calculated, so a member with no remark on a lower product may be only metastable too. Members can also differ in their cell, as each one's coverage shows, and unlike surfaces in their slab's thickness and in how fully they're ended."], "members": [{"member": "SiH2", "note": "0.7 per nm²; Si bonded to the surface's S at 2.26 Å; its class is unchecked against measurements", "r²SCAN+rVV10": -1.22, "rev-vdW-DF2": -1.13, "RPBE-D3": -1.21, "HSE06-D3": -1.36, "ωB97M-V": -0.85}, {"member": "SiH3", "note": "0.7 per nm²; Si bonded to the surface's S at 2.19 Å; its class is unchecked against measurements; its own record has a doubt", "r²SCAN+rVV10": -0.5, "rev-vdW-DF2": -0.48, "RPBE-D3": -0.46, "HSE06-D3": -0.86}, {"member": "SiH4", "note": "0.7 per nm²; no bond to the surface; its class is unchecked against measurements", "r²SCAN+rVV10": -0.18, "rev-vdW-DF2": -0.19, "RPBE-D3": -0.22, "HSE06-D3": -0.31, "ωB97M-V": -0.23}], "agreement": {"margin": 0.05, "all methods": {"on_each_member's_sign": {"agree": 3, "disagree": 0}, "on_each_pair's_order": {"agree": 3, "disagree": 0}}, "rev-vdW-DF2 against r²SCAN+rVV10": {"on_each_member's_sign": {"agree": 3, "disagree": 0}, "on_each_pair's_order": {"agree": 3, "disagree": 0}, "mean_difference": 0.0333, "mean_absolute_difference_as_percent_of_the_mean_size": 6.3, "mean_absolute_difference_in_changes_between_members_as_percent_of_their_mean_size": 9.6}, "RPBE-D3 against r²SCAN+rVV10": {"on_each_member's_sign": {"agree": 3, "disagree": 0}, "on_each_pair's_order": {"agree": 3, "disagree": 0}, "mean_difference": 0.00333, "mean_absolute_difference_as_percent_of_the_mean_size": 4.7, "mean_absolute_difference_in_changes_between_members_as_percent_of_their_mean_size": 7.7}, "HSE06-D3 against r²SCAN+rVV10": {"on_each_member's_sign": {"agree": 3, "disagree": 0}, "on_each_pair's_order": {"agree": 3, "disagree": 0}, "mean_difference": -0.21, "mean_absolute_difference_as_percent_of_the_mean_size": 33.2, "mean_absolute_difference_in_changes_between_members_as_percent_of_their_mean_size": 22.1}, "ωB97M-V against r²SCAN+rVV10": {"on_each_member's_sign": {"agree": 2, "disagree": 0}, "on_each_pair's_order": {"agree": 1, "disagree": 0}, "mean_difference": 0.16, "mean_absolute_difference_as_percent_of_the_mean_size": 30.0, "mean_absolute_difference_in_changes_between_members_as_percent_of_their_mean_size": 40.4}}}]}